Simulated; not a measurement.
{"reaction": "MoH2Cp2 + N2H4 → MoH2(NH2NH)Cp + CpH", "what": "Protolysis in the gas: the NH2NH of N2H4 takes the place of Cp on Mo, and that leaves with its H.", "abbreviations": {"CpH": "cyclopentadiene, C5H6", "Cp": "cyclopentadienyl, C5H5"}, "about": "One reaction of two uncharged molecules in the gas. The first is a precursor for atomic layer or chemical vapour deposition, a fragment of one or the product of its earlier exchanges, and the other a co-reactant, etchant, by-product or radical that it may meet. Such reactions run where doses overlap, and are only analogues of those on a surface. The reaction was listed by rule, so the same pair may react faster in another way, and its molecules may never have been made. Each is taken as a monomer, though some, such as BH3 and many of Al's, dimerise. Formulas show which atoms are joined, and no multiple bonds.", "method": {"program": "PySCF 2.15.1, in Gaussian basis sets with density fitting. Elements beyond Kr have scalar-relativistic core potentials, and lighter ones no relativity.", "search": "The learned potential OrbMol-v2 searched each molecule's shapes, conformers and spins. It sought the path from random guesses with the bonds half made, and by drawing the free molecules together, and followed each saddle down on both sides. Isomers of one complex are taken to interconvert freely.", "structures": "The lowest few forms of each molecule and the lowest path's saddles were relaxed in ωB97X-D3(BJ), in def2-TZVP with def2-SVP on C and H. So were that path's intermediates, and the reactants' complex and the deepest one where the potential binds them by over 34 kJ/mol, in one whole spin. That functional also gave the harmonic vibrations (by finite differences), the dipoles, the Mayer bond orders and the Hirshfeld charges, whose free atoms are spherical, spin-restricted Hartree–Fock ones.", "energies": "Single points on those structures in def2-TZVPD, with no counterpoise correction. ωB97M-V is the main method, and each molecule has the spin that is lowest in it. Open shells are unrestricted, and so is a singlet saddle, pair's complex or molecule with a partly filled d shell, where ωB97X-D3(BJ) finds that lower. Those states were tested for stability only in that functional, from which the others start. The d⁰ molecules of Cr, Ru and Os were tested too, unless a doubt says otherwise, but are taken as open shells only where all four functionals prefer that by 8 kJ/mol or more, since exact exchange favours it. Other singlet molecules are restricted and untested. r²SCAN has no exact exchange, and usually puts barriers too low. Spin–orbit coupling is left out, but for the levels of free O, OH and halogen atoms, which are from separate first-order PBE0 runs in our DFT code.", "thermal_terms": "Ideal gases at 1 bar, of rigid rotors with unscaled harmonic vibrations, each in one conformer. The entropy of modes under about 100 cm⁻¹ is damped by Grimme's formula. All the methods share these terms.", "rates": "Transition-state theory from the free reactants over each saddle, with Eckart's tunnelling. That is in series with their meeting, as hard spheres 5 Å across, and with the products' parting, by detailed balance with such a meeting (or for a single product, with its falling apart at kT/h). They're forward rates, in the limit of high pressure, with any complex in a steady state. An error of 10 kJ/mol changes one eightfold at 300 °C. The shared entropies' error can be tenfold too, and isn't in the spread."}, "known_errors": ["Against measurements on small molecules, ωB97M-V missed three of our five marks. Its reaction enthalpies are off by 7 kJ/mol on average (8%) in 27 cases with no transition metal, which passed, and by 20 (24%) in 14 with one, which missed. Its 16 rates of abstraction are off threefold on average, which passed. Its 12 other rates are off twentyfold, and their changes between like cases by 106%, which missed. The worst are its only two of transition metals: Ti(NMe2)4 with NH3 is ten million times too slow, for no known reason, and Fe(CO)4 with H2, which changes spin, 20,000 times too fast. Its 20 activation energies are off by 7 kJ/mol (42%), which missed. In that order CCSD(T), which lacks that Ti case, is off by 6%, 16%, elevenfold, eightfold and 21%. Four more cases have no calculated rate. Nearly all the rates are of silanes and germanes, and none is of Mo, W, Ru, Rh or Ir, nor of an exchange between centres, a silylation, an addition to an oxo or a transfer of O.", "In 47 random cases with a rate, most of them small, a separate search from other random starts gave one over ten times higher in 1 (2%), by 300,000 times, and over ten times lower in 2.", "DFT refines only the potential's lowest saddle for a stage, unless that fails. "], "molecules": {"MoH2Cp2": {"spin": "singlet", "reacting_bonds": ["Mo–C 2.22 Å, order 0.54; summed over that group's 5 donor atoms, 2.41"], "charges_e": ["Mo +0.35"], "dipole_D": 1.38, "symmetry_number": 2}, "N2H4": {"spin": "singlet", "reacting_bonds": ["H–N 1.02 Å, order 0.99"], "dipole_D": 2.04, "symmetry_number": 2}, "MoH2(NH2NH)Cp": {"spin": "singlet", "reacting_bonds": ["Mo–N 1.93 Å, order 0.84; summed over that group's 2 donor atoms, 1.26"], "charges_e": ["Mo +0.38"], "dipole_D": 3.83, "symmetry_number": 1}, "CpH": {"spin": "singlet", "reacting_bonds": ["H–C 1.11 Å, order 0.92"], "dipole_D": 0.49, "symmetry_number": 2}}, "reaction_enthalpy_at_298_K_kJ_mol": {"ωB97M-V": 141.6, "PW6B95-D3(BJ)": 150.1, "PBE0-D3(BJ)": 147.5, "r²SCAN-D4": 131.2, "range": "18.9 kJ/mol, 13% of their mean size", "signs": "agree"}, "of_which_zero_point_kJ_mol": -7.2, "reaction_entropy_at_298_K_J_mol_K": 29.2, "ωB97M-V_reaction_free_energy_at_1_bar_kJ_mol": {"100 °C": 130.6, "200 °C": 127.3, "300 °C": 124.0, "400 °C": 120.6}, "paths": [{"whole_spin": "singlet", "tries": 232, "path": "The lowest found. A lower one may exist.", "stages": [{"saddle_between": "the reactants' complex and the products' complex, by descents on the potential, whose saddle is like this one", "imaginary_mode_cm-1": "1291i", "enthalpy_over_the_free_reactants_at_298_K_kJ_mol": {"ωB97M-V": 159.9, "PW6B95-D3(BJ)": 161.3, "PBE0-D3(BJ)": 147.6, "r²SCAN-D4": 128.9, "range": "32.4 kJ/mol, 22% of their mean size", "signs": "agree"}, "of_which_zero_point_kJ_mol": -9.4, "entropy_at_298_K_J_mol_K": -164.3, "parting": ["Mo–C 2.83 Å, order 0.24; summed over that group's 5 donor atoms, 0.44", "H–N 1.37 Å, order 0.33"], "forming": ["Mo–N 2.06 Å, order 0.67; summed over that group's 2 donor atoms, 1.11", "H–C 1.35 Å, order 0.54"], "charge_on_the_first_reactants_atoms_e": -0.19, "structure_Å": "Mo 0.00 0.00 0.00; C -3.33 0.58 2.24; H -3.63 0.47 3.29; C -2.80 1.81 1.64; H -2.98 2.81 2.04; C -2.62 1.52 0.24; H -2.32 2.24 -0.53; C -2.82 0.16 0.05; H -2.84 -0.35 -0.91; C -3.30 -0.41 1.29; H -3.58 -1.46 1.44; C -0.56 -0.50 -2.11; H -1.41 -0.05 -2.62; C -0.57 -1.69 -1.30; H -1.42 -2.34 -1.11; C 0.78 -1.91 -0.86; H 1.13 -2.72 -0.23; C 1.60 -0.88 -1.41; H 2.67 -0.76 -1.26; C 0.78 -0.02 -2.19; H 1.11 0.87 -2.72; H 1.56 0.17 0.58; H 0.27 1.59 -0.50; N -0.30 0.87 1.85; H 0.46 1.30 2.36; H -1.53 1.47 1.91; N -0.35 -0.54 2.08; H 0.41 -0.90 2.64; H -1.27 -0.80 2.44"}], "lowest_complexes_found": [{"what": "the products' complex", "enthalpy_over_the_free_reactants_at_298_K_kJ_mol": {"ωB97M-V": 99.8, "PW6B95-D3(BJ)": 99.5, "PBE0-D3(BJ)": 92.1, "r²SCAN-D4": 69.2, "range": "30.6 kJ/mol, 34% of their mean size", "signs": "agree"}, "entropy_at_298_K_J_mol_K": -173.2, "parting": ["Mo–C 2.30 Å, order 0.61; summed over that group's 5 donor atoms, 1.28", "H–N 2.57 Å, order 0.00"], "forming": ["Mo–N 2.07 Å, order 0.89; summed over that group's 2 donor atoms, 1.42", "H–C 1.10 Å, order 0.92"], "charge_on_the_first_reactants_atoms_e": -0.05}]}], "rates": {"°C": [100, 200, 300, 400], "log10_rate_constant_cm3_per_molecule_and_s": {"ωB97M-V": [-37.0, -32.3, -29.1, -26.9], "PW6B95-D3(BJ)": [-37.2, -32.4, -29.3, -27.0], "PBE0-D3(BJ)": [-35.6, -31.1, -28.2, -26.0], "r²SCAN-D4": [-33.4, -29.4, -26.7, -24.8], "range": [3.8, 3.0, 2.6, 2.2]}, "ωB97M-V_log10_chance_per_collision": [-27.6, -22.9, -19.8, -17.6], "ωB97M-V_limited_at_300_°C_by": "a saddle", "ωB97M-V_tunnelling_factor_at_the_highest_saddle": [2.7, 1.9, 1.5, 1.4]}, "run_times": ["search over shapes, conformers and spins, with the learned potential OrbMol-v2, 4 runs (6 to 23 atoms): 16 to 210 s each on 4 vCPUs (AMD EPYC, Intel Xeon).", "ωB97X-D3(BJ) relaxations and vibrations, and single points in four functionals, in PySCF, 2 runs (18 to 23 atoms): 2,501 to 3,620 s each on 8 vCPUs (AMD EPYC).", "ωB97X-D3(BJ) relaxations and vibrations, and single points in four functionals, in PySCF, 2 runs (6 to 11 atoms): 35 to 154 s each on 4 vCPUs (AMD EPYC).", "search for a reaction's path, with the learned potential OrbMol-v2, 2 runs (29 atoms): 2,336 to 2,499 s each on 16 vCPUs (AMD EPYC).", "ωB97X-D3(BJ) saddle search and vibrations, and single points in four functionals, in PySCF (29 atoms): 2,927 s on 16 vCPUs (AMD EPYC).", "ωB97X-D3(BJ) relaxation of a complex, its vibrations, and single points in four functionals, in PySCF (29 atoms): 3,412 s on 16 vCPUs (AMD EPYC)."]}